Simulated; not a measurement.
{"formula": "Ir5B4", "space_group": "P6_3/mmc", "property": "orbital make-up of the electronic states", "method": {"name": "r²SCAN, with Löwdin's projections of the states", "program": "our DFT code", "known_error": "In our tests on 61 crystals, our DFT code and VASP agreed within 0.05 eV on a centre and 1 point on a share nine times in ten, but another choice of orbitals often changes a share by 10 to 60% of itself, and typically moves a centre by 0.1 eV, or by 0.3 for an early metal's d and 0.7 for a metal's p."}, "notes": ["Our DFT code projects the states on free atoms' orbitals, made orthogonal by Löwdin's method, and our own script averages over energy, so counts and shares are approximate.", "A shell's centre is the mean energy of the middle 80% of its filled states, over all its element's atoms, and its marks are the means around their 10% and 90% points. Its count includes its share of the bonds, so a formally empty shell has one too.", "Energies are from the Fermi level, and states are counted down to −12 eV, or −17 for B 2p. A shell may have gaps between its marks, so its centre is a mean and needn't be a level. Weight in a distant band can pull a mark far out, and the centre too.", "Densities of states are of both spins, and are converged to about 5%, except beside narrow peaks and in dips. Those at the Fermi level are averaged over about 0.1 eV, so beside a steep edge they take in its tail.", "The rest of the states lies in shells that aren't named, such as most elements' outer s, or in no orbital, as between the atoms. Most metals' empty p shells aren't projected on, so their neighbours' counts and shares take in part of that weight.", "These states are calculated without spin–orbit coupling, which would split Ir 5d."], "values": {"filled_shells": {"Ir 5d": {"electrons_per_atom": 7.8, "centre_eV": -3.68, "lower_mark_eV": -7.2, "upper_mark_eV": -1.0}, "B 2p": {"electrons_per_atom": 2.5, "centre_eV": -5.58, "lower_mark_eV": -9.1, "upper_mark_eV": -2.2}}, "states_at_the_fermi_level_per_eV_per_atom": 0.34, "mean_states_per_eV_per_atom_in_ranges_from_the_fermi_level": {"−1.5 to 0 eV": 0.64, "−0.3 to 0 eV": 0.39, "0 to 0.3 eV": 0.34, "0 to 1.5 eV": 0.21}, "shares_at_the_fermi_level_percent": {"Ir 5d": 72, "B 2p": 13, "the rest": 15}, "states_at_the_fermi_level_per_eV_per_atom_of_its_element": {"Ir 5d": 0.44, "B 2p": 0.099}}, "structure": {"cell": {"a": 3.499, "c": 18.861}, "sites": [["Ir", "2c", "1/3", "2/3", 0.25], ["Ir", "4e", 0, 0, 0.1492], ["Ir", "4f", "1/3", "2/3", 0.0478], ["B", "4f", "1/3", "2/3", 0.5787], ["B", "4f", "1/3", "2/3", 0.6945]], "relaxed_in": "r²SCAN", "starting_structure": "a guess, made by putting other elements into another crystal's structure, and relaxing or resizing it with learned potentials"}, "ground_state": {"method": "r²SCAN", "program": "our DFT code", "energy_above_hull_meV_per_atom": 46, "magnetic_order": "none"}, "notes_on_the_results": {"notes": ["Within 1.5 eV of the Fermi level the density of states, per eV and atom and averaged over about 0.1 eV, is highest (1.16) at −1.40 eV. Within 1.5 eV of the Fermi level it is lowest (0.096) at +0.95 eV."]}, "run_times": {"this_property": ["Our DFT code, r²SCAN single point with density of states (18 atoms, 432 k-points, 1,936-point k-mesh for the density of states): 20 s on 16 vCPUs (AMD EPYC)."]}}